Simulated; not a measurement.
{"series": "Ordered monolayers: R = 1H,1H,2H,2H-perfluorohexyl; bare Co(0001); 2.72 molecules per nm²", "what_changes": "the head", "about": "These values are gathered from the members' own records, and the series may have further members that aren't given here. A pair of members is compared in the methods that have both. The methods disagree on it if two put it in opposite orders, each by more than any stated margin, and it's otherwise too close to tell if one is within that margin. Signs are counted likewise. A percentage is null where the mean size is within the margin. Agreement between methods doesn't show that they're right.", "quantities": [{"quantity": "the energy of the equation, per molecule, in eV", "methods_and_checks": ["Plane-wave PAW DFT in VASP 6.6.1, at 0 K with no vibrations. rev-vdW-DF2 relaxed the structures, and r²SCAN+rVV10, optB88-vdW and BEEF-vdW are single points on those. These calculations missed our marks against measured monolayers, as their changes of work function are off by 69 to 87%, mostly too negative, and their energies are unchecked. A second, harder search of 55 random layers found a packing over 0.1 eV lower for 3 of them, by up to 0.3 eV (16%). It moved their changes of work function, which depend strongly on the packing, by about 0.14 eV (12%) on average, and by up to 1.6 eV."], "members": [{"member": "R–COOH → RCOO* + ½ H₂", "rev-vdW-DF2": -1.34, "r²SCAN+rVV10": -1.46, "optB88-vdW": -1.67, "BEEF-vdW": -1.11}, {"member": "R–PO(OH)₂ → RPO₃H* + ½ H₂", "rev-vdW-DF2": -1.82, "r²SCAN+rVV10": -2.1, "optB88-vdW": -2.16, "BEEF-vdW": -1.48}, {"member": "R–SH → RS* + ½ H₂", "rev-vdW-DF2": -2.07, "r²SCAN+rVV10": -2.11, "optB88-vdW": -2.22, "BEEF-vdW": -1.64}], "agreement": {"margin": 0.1, "all methods": {"on_each_member's_sign": {"agree": 3, "disagree": 0}, "on_each_pair's_order": {"agree": 2, "disagree": 0, "too_close_to_tell": 1}}, "r²SCAN+rVV10 against rev-vdW-DF2": {"on_each_member's_sign": {"agree": 3, "disagree": 0}, "on_each_pair's_order": {"agree": 2, "disagree": 0, "too_close_to_tell": 1}, "mean_difference": -0.147, "mean_absolute_difference_as_percent_of_the_mean_size": 8.4, "mean_absolute_difference_in_changes_between_members_as_percent_of_their_mean_size": 32.9}, "optB88-vdW against rev-vdW-DF2": {"on_each_member's_sign": {"agree": 3, "disagree": 0}, "on_each_pair's_order": {"agree": 2, "disagree": 0, "too_close_to_tell": 1}, "mean_difference": -0.273, "mean_absolute_difference_as_percent_of_the_mean_size": 15.7, "mean_absolute_difference_in_changes_between_members_as_percent_of_their_mean_size": 26.0}, "BEEF-vdW against rev-vdW-DF2": {"on_each_member's_sign": {"agree": 3, "disagree": 0}, "on_each_pair's_order": {"agree": 3, "disagree": 0}, "mean_difference": 0.333, "mean_absolute_difference_as_percent_of_the_mean_size": 19.1, "mean_absolute_difference_in_changes_between_members_as_percent_of_their_mean_size": 27.4}}}, {"quantity": "the change of work function, in eV", "methods_and_checks": ["Plane-wave PAW DFT in VASP 6.6.1, at 0 K with no vibrations. rev-vdW-DF2 relaxed the structures, and r²SCAN+rVV10, optB88-vdW and BEEF-vdW are single points on those. These calculations missed our marks against measured monolayers, as their changes of work function are off by 69 to 87%, mostly too negative, and their energies are unchecked. A second, harder search of 55 random layers found a packing over 0.1 eV lower for 3 of them, by up to 0.3 eV (16%). It moved their changes of work function, which depend strongly on the packing, by about 0.14 eV (12%) on average, and by up to 1.6 eV."], "members": [{"member": "R–COOH → RCOO* + ½ H₂", "rev-vdW-DF2": -0.62, "r²SCAN+rVV10": -0.7, "optB88-vdW": -0.57, "BEEF-vdW": -0.46}, {"member": "R–PO(OH)₂ → RPO₃H* + ½ H₂", "rev-vdW-DF2": -1.13, "r²SCAN+rVV10": -1.2, "optB88-vdW": -1.08, "BEEF-vdW": -0.96}, {"member": "R–SH → RS* + ½ H₂", "rev-vdW-DF2": -0.84, "r²SCAN+rVV10": -0.93, "optB88-vdW": -0.8, "BEEF-vdW": -0.67}], "agreement": {"margin": 0.3, "all methods": {"on_each_member's_sign": {"agree": 3, "disagree": 0}, "on_each_pair's_order": {"agree": 1, "disagree": 0, "too_close_to_tell": 2}}, "r²SCAN+rVV10 against rev-vdW-DF2": {"on_each_member's_sign": {"agree": 3, "disagree": 0}, "on_each_pair's_order": {"agree": 1, "disagree": 0, "too_close_to_tell": 2}, "mean_difference": -0.08, "mean_absolute_difference_as_percent_of_the_mean_size": 9.3, "mean_absolute_difference_in_changes_between_members_as_percent_of_their_mean_size": 3.9}, "optB88-vdW against rev-vdW-DF2": {"on_each_member's_sign": {"agree": 3, "disagree": 0}, "on_each_pair's_order": {"agree": 1, "disagree": 0, "too_close_to_tell": 2}, "mean_difference": 0.0467, "mean_absolute_difference_as_percent_of_the_mean_size": 5.4, "mean_absolute_difference_in_changes_between_members_as_percent_of_their_mean_size": 2.0}, "BEEF-vdW against rev-vdW-DF2": {"on_each_member's_sign": {"agree": 3, "disagree": 0}, "on_each_pair's_order": {"agree": 1, "disagree": 0, "too_close_to_tell": 2}, "mean_difference": 0.167, "mean_absolute_difference_as_percent_of_the_mean_size": 19.3, "mean_absolute_difference_in_changes_between_members_as_percent_of_their_mean_size": 2.0}}}]}